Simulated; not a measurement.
{"material": "R-3m RbDyO₂(10-14) on F-43m CdSe(110)", "family": "junctions of semiconductors and insulators", "design": {"substrate": "CdSe F-43m", "film": "RbDyO2", "fit": 1}, "method": "One abrupt interface between two stoichiometric slabs in vacuum, at 0 K, with the film strained to the substrate. Indices are on the axes of each space group's standard setting. Each crystal was relaxed beforehand in r²SCAN+rVV10 in VASP. The learned potential PET-MAD ranked its faces and endings, and with D3 chose the arrangement, and but for magnetic metals and some other magnets set the film's thinning and inner displacements and each slab's far face, which DFT holds as they are. r²SCAN+rVV10 in our DFT code (PAW, 480 eV, dipole correction) relaxed up to 6 Å on each side of the interface, and the same atoms of each slab alone, for up to three pairs of endings. The values are those of the pair with the highest work of separation less the cost of its two cuts, which is the potential's less what the bare slabs gain in DFT. Band edges are those of the unstrained bulk crystals in HSE06, plus any spin–orbit shift from r²SCAN in VASP, lined up by the atoms' potentials in each slab's middle, and followed to the interface along any field there.", "check_against_measurements": {"summary": "The valence offsets were compared with published measurements on 103 pairs, whatever face was measured, and the conduction offsets on 40, many of them derived from measured gaps. They were 0.91 and 0.93 eV off (root mean square). Half of the valence offsets were within 0.38 eV, but 19 missed by over 1 eV, and the worst by 3.9 eV. Sorted afterwards, those with a face that is said to be made neutral by a partly filled plane, or with a warning of a field, did no better than predicting no change, and those with a gap of over 6 eV were about 1.2 eV off. The work and the dipole are unchecked. About a fifth of the library was added after this comparison: most of its magnets, ordered alloys and semimetals, every crystal of over 24 atoms, and those with Pr, Nd or a noble gas.", "properties": {"valence offset": {"bar": "missed, with a mean error in a change of 0.92 eV, against a bar of 0.35 and 1.76 for predicting no change", "least_change_taken_as_resolved": "0.95 eV"}, "conduction offset": {"bar": "missed, with a mean error in a change of 0.70 eV, against a bar of 0.35 and 1.42 for predicting no change", "least_change_taken_as_resolved": "0.95 eV"}}}, "known_limit": "Where our DFT code holds a lanthanide's 4f shell in the core, it uses pslibrary's PAW files with an added f projector. That projector was set by agreement with VASP, so a repeat in VASP isn't wholly independent. Our DFT code often warns that a k-mesh, which is shifted off Γ, lacks the crystal's symmetry. For 107 bulk crystals with that warning, the HSE06 gaps were within 0.1 eV of VASP's. Its effect on the slabs is untested.", "warnings": ["The 4f electrons of Dy are held in the core, as for a trivalent atom, by pslibrary's PAW files with an added f projector that was set by agreement with VASP.", "Nothing tests how far the two crystals would react in time, or whether this interface could be grown. Other faces, endings or oxygen contents can give very different values."], "substrate": {"formula": "CdSe", "space_group": "F-43m", "lattice_lengths_A": [6.111, 6.111, 6.111], "face": "(110)", "cells_in_the_ending": 1, "outer_planes_before_relaxing": "CdSe, CdSe at 2.2 Å", "on_the_relaxed_bare_face": "each element's outermost atom lies at a depth of 0.0 Å for Se and 0.7 Å for Cd", "hse06_gap_eV": 1.39, "r2scan_rvv10_gap_without_spin_orbit_coupling_eV": 1.01, "spin_orbit_coupling_included": true, "bare_ionisation_energy_eV": 6.19, "bare_electron_affinity_eV": 4.8}, "film": {"formula": "RbDyO2", "space_group": "R-3m", "lattice_lengths_A": [3.466, 3.466, 19.428], "face": "(10-14)", "cells_in_the_ending": 1, "outer_planes_before_relaxing": "RbDyO, O at 0.5 Å, RbDyO at 2.7 Å", "on_the_relaxed_bare_face": "each element's outermost atom lies at a depth of 0.0 Å for Rb, 0.3 Å for O and 0.5 Å for Dy", "note": "The lattice lengths are the unstrained crystal's, and the bare levels the strained film's.", "hse06_gap_eV": 5.04, "r2scan_rvv10_gap_without_spin_orbit_coupling_eV": 4.04, "spin_orbit_coupling_included": true, "bare_ionisation_energy_eV": 4.69, "bare_electron_affinity_eV": -0.34}, "fit": "3 cells of RbDyO₂(10-14) on 3 of CdSe(110), with [20-2-1] along [1-1-2], in 79.2 Å² and 162 atoms; the film is strained by +1.8% and −1.7% in the plane and +0.4% along its normal", "values": {"valence_offset_eV": -0.85, "conduction_offset_eV": 2.79, "work_of_separation_J_per_m2": 0.54, "shortest_distance_across_A": 2.19, "interface_dipole_eV": -2.34, "alignment": "straddling (type I), with the lower conduction edge in CdSe and the higher valence edge in CdSe"}, "standard_errors": {}, "definitions": {"valence_offset_eV": "The film's valence edge less the substrate's.", "conduction_offset_eV": "The film's conduction edge less the substrate's.", "work_of_separation_J_per_m2": "The energy to part the interface into two relaxed slabs, with the film still strained.", "shortest_distance_across_A": "The shortest distance between an atom of the substrate and one of the film.", "interface_dipole_eV": "How far joining raises the film's levels against the substrate's, from where a common vacuum level puts them."}, "search": ["the learned potential PET-MAD, with D3's dispersion, relaxed 32 placings, and has a work of separation of 0.57 J/m² for this one", "CdSe ends, before relaxing and in one cell of its face, in CdSe, CdSe at 2.2 Å", "RbDyO₂ ends, before relaxing and in one cell of its face, in RbDyO, O at 0.5 Å, RbDyO at 2.7 Å", "the potential has no spin, and was given Y in place of Dy"], "other_endings": [], "bonding": "shortest distance across 2.19 Å (O–Cd, the film's atom first); contacts within 1.17 times their covalent radii and 0.7 Å of both atoms' shortest: O–Cd 2.5 per nm² at 2.19–2.24 Å, Dy–Se 2.5 per nm² at 3.06–3.54 Å, Rb–Se 7.6 per nm² at 3.27–3.82 Å, Rb–Cd 1.3 per nm² at 3.88 Å", "structure": {"cell_A": [[4.321, 6.111, 0.0], [-8.642, 6.111, 0.0], [0.0, 0.0, 57.6]], "symbols": "Cd Se Cd Se Cd Se Cd Se Cd Se Cd Se Cd Se Cd Se Cd Se Cd Se Cd Se Cd Se Cd Se Cd Se Cd Se Cd Se Cd Se Cd Se Cd Se Cd Se Cd Se Cd Se Cd Se Cd Se Cd Se Cd Se Cd Se Cd Se Cd Se Cd Se Cd Se Cd Se Cd Se O Rb Dy O O Rb Dy O O Rb Dy O O Rb Dy O O Rb Dy O O Rb Dy O O Rb Dy O O Rb Dy O O Rb Dy O O Rb Dy O O Rb Dy O O Rb Dy O O Rb Dy O O Rb Dy O O Rb Dy O O Rb Dy O O Rb Dy O O Rb Dy O O Rb Dy O O Rb Dy O O Rb Dy O O Rb Dy O O Rb Dy O O Rb Dy O", "substrate_atoms": 66, "positions_from_the_learned_potential_A": [[-4.32, 6.59, 8.01], [-2.15, 7.8, 7.28], [-2.16, 9.18, 9.5], [-4.32, 10.71, 9.67], [-4.32, 6.15, 11.83], [-2.16, 7.68, 11.74], [-2.16, 9.17, 13.93], [-4.32, 10.69, 13.93], [-4.32, 6.11, 16.09], [-2.16, 7.64, 16.09], [-2.16, 9.17, 18.25], [-4.32, 10.69, 18.25], [-4.32, 6.11, 20.41], [-2.16, 7.64, 20.41], [-2.16, 9.17, 22.57], [-4.32, 10.69, 22.57], [-4.25, 6.07, 24.79], [-2.12, 7.67, 24.73], [-1.87, 9.4, 26.7], [-4.27, 10.55, 26.68], [-4.18, 7.22, 29.31], [-1.78, 8.04, 28.95], [0.0, 0.48, 8.01], [-6.48, 7.8, 7.28], [2.17, 3.07, 9.5], [0.0, 4.6, 9.67], [0.01, 0.04, 11.83], [-6.48, 7.68, 11.74], [2.16, 3.06, 13.93], [-0.0, 4.58, 13.93], [0.0, 0.0, 16.09], [-6.48, 7.64, 16.09], [2.16, 3.06, 18.25], [-0.0, 4.58, 18.25], [-0.0, 0.0, 20.41], [-6.48, 7.64, 20.41], [2.16, 3.06, 22.57], [-0.0, 4.58, 22.57], [-0.04, 0.05, 24.64], [-6.46, 7.57, 24.68], [2.09, 3.09, 26.72], [-0.17, 4.43, 26.88], [-0.02, 0.34, 28.23], [-6.67, 7.91, 29.0], [0.0, 6.59, 8.01], [-2.15, 1.69, 7.28], [-2.16, 3.07, 9.5], [-4.32, 4.6, 9.67], [0.01, 6.15, 11.83], [-2.16, 1.57, 11.74], [-2.16, 3.06, 13.93], [-4.32, 4.58, 13.93], [0.0, 6.11, 16.09], [2.16, 7.64, 16.09], [-2.16, 3.06, 18.25], [-4.32, 4.58, 18.25], [0.0, 6.11, 20.41], [-2.16, 1.53, 20.41], [-2.16, 3.06, 22.57], [-4.32, 4.58, 22.57], [-0.04, 6.05, 24.76], [2.09, 7.63, 24.75], [-2.42, 2.96, 26.95], [-4.2, 4.92, 27.2], [-0.35, 5.8, 29.08], [1.99, 7.31, 28.98], [-0.26, 3.17, 50.02], [2.52, 4.06, 50.32], [0.39, 1.04, 49.75], [2.37, 6.9, 49.63], [0.3, 0.92, 47.58], [0.2, 3.83, 47.36], [2.3, 6.8, 47.35], [2.92, 4.62, 47.05], [2.3, 6.81, 45.02], [0.73, 1.52, 44.76], [2.89, 4.58, 44.76], [0.6, 4.39, 44.5], [2.85, 4.52, 42.46], [-1.61, 1.27, 42.2], [0.55, 4.33, 42.2], [1.14, 2.1, 41.93], [0.51, 4.27, 39.9], [3.26, 5.1, 39.63], [1.1, 2.04, 39.63], [-1.19, 1.85, 39.37], [1.06, 1.99, 37.33], [0.92, 4.85, 37.07], [-1.24, 1.79, 37.07], [3.67, 5.68, 36.8], [-1.25, 1.76, 34.79], [1.45, 2.6, 34.49], [3.67, 5.7, 34.5], [1.36, 5.51, 34.16], [3.71, 5.62, 32.22], [-6.58, 6.27, 31.81], [-4.51, 9.47, 32.08], [1.96, 3.38, 31.95], [-3.14, 5.21, 50.02], [-0.36, 6.1, 50.32], [-2.49, 3.08, 49.75], [-0.51, 8.94, 49.63], [-2.58, 2.95, 47.58], [-2.68, 5.87, 47.36], [-0.58, 8.84, 47.35], [0.03, 6.65, 47.05], [-0.58, 8.84, 45.02], [-2.15, 3.56, 44.76], [0.01, 6.61, 44.76], [-2.28, 6.42, 44.5], [-0.03, 6.56, 42.46], [-4.49, 3.31, 42.2], [-2.33, 6.36, 42.2], [-1.74, 4.14, 41.93], [-2.37, 6.31, 39.9], [0.38, 7.14, 39.63], [-1.78, 4.08, 39.63], [-4.08, 3.89, 39.37], [-1.82, 4.02, 37.33], [-1.96, 6.89, 37.07], [-4.12, 3.83, 37.07], [0.79, 7.71, 36.8], [-4.16, 3.79, 34.81], [-1.45, 4.54, 34.22], [0.78, 7.73, 34.47], [-1.56, 7.45, 34.16], [0.68, 7.7, 32.25], [-0.57, 2.44, 31.42], [1.47, 5.52, 31.95], [-0.75, 5.37, 31.21], [-6.02, 7.25, 50.02], [-3.24, 8.13, 50.32], [-5.37, 5.12, 49.75], [-3.39, 10.98, 49.63], [-5.46, 4.99, 47.58], [-5.56, 7.91, 47.36], [-3.46, 10.87, 47.35], [-2.85, 8.69, 47.05], [-3.46, 10.88, 45.02], [-5.03, 5.6, 44.76], [-2.87, 8.65, 44.76], [-5.16, 8.46, 44.5], [-2.91, 8.6, 42.46], [-7.37, 5.35, 42.2], [-5.21, 8.4, 42.2], [-4.62, 6.17, 41.93], [-5.25, 8.35, 39.9], [-2.5, 9.17, 39.63], [-4.66, 6.12, 39.63], [-6.96, 5.93, 39.37], [-4.7, 6.06, 37.33], [-4.84, 8.92, 37.07], [-7.0, 5.87, 37.07], [-2.09, 9.75, 36.8], [-7.02, 5.82, 34.78], [-4.29, 6.57, 34.38], [-2.09, 9.72, 34.49], [-4.41, 9.51, 34.24], [-2.18, 9.63, 32.24], [-3.72, 4.0, 30.77], [-1.56, 7.5, 31.93], [-3.89, 7.25, 31.57]], "relaxed_positions_A": [[-4.32, 6.59, 8.01], [-2.15, 7.8, 7.28], [-2.16, 9.18, 9.5], [-4.32, 10.71, 9.67], [-4.32, 6.15, 11.83], [-2.16, 7.68, 11.74], [-2.16, 9.17, 13.93], [-4.32, 10.69, 13.93], [-4.32, 6.11, 16.09], [-2.16, 7.64, 16.09], [-2.16, 9.17, 18.25], [-4.32, 10.69, 18.25], [-4.32, 6.11, 20.41], [-2.16, 7.64, 20.41], [-2.16, 9.17, 22.57], [-4.32, 10.69, 22.57], [-4.24, 6.07, 24.81], [-2.12, 7.68, 24.72], [-1.87, 9.38, 26.72], [-4.28, 10.54, 26.69], [-4.18, 7.17, 29.34], [-1.8, 8.05, 28.96], [0.0, 0.48, 8.01], [-6.48, 7.8, 7.28], [2.17, 3.07, 9.5], [0.0, 4.6, 9.67], [0.01, 0.04, 11.83], [-6.48, 7.68, 11.74], [2.16, 3.06, 13.93], [0.0, 4.58, 13.93], [0.0, 0.0, 16.09], [-6.48, 7.64, 16.09], [2.16, 3.06, 18.25], [0.0, 4.58, 18.25], [0.0, 0.0, 20.41], [-6.48, 7.64, 20.41], [2.16, 3.06, 22.57], [0.0, 4.58, 22.57], [-0.05, 0.05, 24.66], [-6.46, 7.57, 24.66], [2.09, 3.06, 26.74], [-0.16, 4.45, 26.88], [-0.04, 0.31, 28.28], [-6.67, 7.88, 29.0], [0.0, 6.59, 8.01], [-2.15, 1.69, 7.28], [-2.16, 3.07, 9.5], [-4.32, 4.6, 9.67], [0.01, 6.15, 11.83], [-2.16, 1.57, 11.74], [-2.16, 3.06, 13.93], [-4.32, 4.58, 13.93], [0.0, 6.11, 16.09], [2.16, 7.64, 16.09], [-2.16, 3.06, 18.25], [-4.32, 4.58, 18.25], [0.0, 6.11, 20.41], [-2.16, 1.53, 20.41], [-2.16, 3.06, 22.57], [-4.32, 4.58, 22.57], [-0.04, 6.06, 24.78], [2.09, 7.64, 24.74], [-2.4, 2.96, 26.98], [-4.19, 4.92, 27.2], [-0.36, 5.83, 29.1], [1.98, 7.32, 28.99], [-0.25, 3.18, 49.99], [2.53, 4.06, 50.29], [0.4, 1.04, 49.72], [2.38, 6.9, 49.59], [0.31, 0.92, 47.55], [0.21, 3.83, 47.33], [2.31, 6.8, 47.32], [2.93, 4.62, 47.02], [2.32, 6.81, 44.99], [0.74, 1.52, 44.73], [2.9, 4.58, 44.73], [0.61, 4.39, 44.46], [2.86, 4.52, 42.43], [-1.6, 1.27, 42.16], [0.57, 4.33, 42.16], [1.15, 2.1, 41.9], [0.52, 4.27, 39.86], [3.27, 5.1, 39.6], [1.11, 2.04, 39.6], [-1.18, 1.85, 39.34], [1.07, 1.99, 37.3], [0.93, 4.85, 37.04], [-1.23, 1.79, 37.04], [3.68, 5.68, 36.77], [-1.25, 1.75, 34.74], [1.46, 2.59, 34.5], [3.68, 5.69, 34.49], [1.36, 5.5, 34.15], [3.7, 5.59, 32.2], [-6.59, 6.25, 31.84], [-4.51, 9.46, 32.07], [1.95, 3.34, 31.97], [-3.13, 5.21, 49.99], [-0.35, 6.1, 50.29], [-2.48, 3.08, 49.72], [-0.5, 8.94, 49.59], [-2.57, 2.95, 47.55], [-2.67, 5.87, 47.33], [-0.57, 8.84, 47.32], [0.05, 6.65, 47.02], [-0.56, 8.84, 44.99], [-2.14, 3.56, 44.73], [0.02, 6.61, 44.73], [-2.27, 6.42, 44.46], [-0.02, 6.56, 42.43], [-4.48, 3.31, 42.16], [-2.31, 6.37, 42.16], [-1.73, 4.14, 41.9], [-2.36, 6.31, 39.86], [0.39, 7.14, 39.6], [-1.77, 4.08, 39.6], [-4.06, 3.89, 39.34], [-1.81, 4.03, 37.3], [-1.95, 6.89, 37.04], [-4.11, 3.83, 37.04], [0.8, 7.72, 36.77], [-4.15, 3.79, 34.76], [-1.45, 4.54, 34.26], [0.78, 7.72, 34.46], [-1.55, 7.44, 34.16], [0.68, 7.68, 32.24], [-0.6, 2.39, 31.51], [1.46, 5.48, 31.97], [-0.76, 5.36, 31.2], [-6.01, 7.25, 49.99], [-3.23, 8.13, 50.29], [-5.36, 5.12, 49.72], [-3.38, 10.98, 49.59], [-5.45, 4.99, 47.55], [-5.55, 7.91, 47.33], [-3.45, 10.87, 47.32], [-2.83, 8.69, 47.02], [-3.45, 10.88, 44.99], [-5.02, 5.6, 44.73], [-2.86, 8.65, 44.73], [-5.15, 8.46, 44.46], [-2.9, 8.6, 42.43], [-7.36, 5.35, 42.16], [-5.2, 8.4, 42.16], [-4.61, 6.18, 41.9], [-5.24, 8.35, 39.86], [-2.49, 9.17, 39.6], [-4.65, 6.12, 39.6], [-6.94, 5.93, 39.34], [-4.69, 6.06, 37.3], [-4.83, 8.93, 37.04], [-6.99, 5.87, 37.04], [-2.08, 9.75, 36.77], [-7.02, 5.81, 34.74], [-4.29, 6.57, 34.39], [-2.08, 9.72, 34.48], [-4.4, 9.51, 34.22], [-2.18, 9.6, 32.23], [-3.75, 4.01, 30.88], [-1.56, 7.47, 31.96], [-3.88, 7.23, 31.57]], "largest_force_eV_per_A": 0.043}, "run_times": ["structure search with the learned potential PET-MAD and D3 (162 atoms): 163 s on 16 vCPUs (Intel Xeon).", "r²SCAN+rVV10 potentials and edges of a bulk crystal in our DFT code, 2 runs (2 to 4 atoms): 6 s each on 16 vCPUs (AMD EPYC, Intel Xeon).", "HSE06 band edges of a bulk crystal in our DFT code (2 atoms): 11 s on 16 vCPUs (Intel Xeon).", "HSE06 band edges of a bulk crystal in our DFT code (4 atoms): 16 s on 16 vCPUs (AMD EPYC).", "r²SCAN+rVV10 relaxation of a slab in our DFT code, 3 runs (66 to 162 atoms): 54 to 1,523 s each on 16 vCPUs (AMD EPYC, Intel Xeon).", "r²SCAN+rVV10 single point of a slab in our DFT code, 3 runs (66 to 162 atoms): 80 to 1,013 s each on 16 vCPUs (AMD EPYC, Intel Xeon)."]}